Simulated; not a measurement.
{"property": "segregation of a dopant, solute or vacancy to a planar fault", "host": "Au", "host_structure": "fcc", "fault": "top of the slip by 1/6[1 1 -2] on (1 1 1)", "guest": "Sc on a site of Au", "series": ["Guests on sites of Au at the top of the slip by 1/6[1 1 -2] on (1 1 1) in fcc Au"], "definition": "A segregation energy is that of the cell with the guest at a site, less that with it at the reference, 10.8 Å from the fault's middle. A negative one means that the fault binds the guest. The crystal has slipped by 0.55 of the vector, where its energy is highest, so a negative one lowers the barrier to slip.", "method": "r²SCAN, with plane waves and PAW, in a fixed periodic cell of 108 sites, in which the faults lie 22 Å apart and the guest 10.1 Å from its images. The learned potential PET-MAD, which knows no charge, relaxed 15 starts, with the guest or its neighbours pushed off each site. r²SCAN relaxed every atom, from each ideal site, keeping each start's symmetry, with each atomic plane's centre held sideways. The plane waves faded out smoothly about a cutoff of 420 eV, with Gaussian smearing of 0.2 eV, and energies are taken to zero width. It was relaxed on 4×4×1 k-points, and its energy is on 6×6×2. The DFT code's search for lower electronic states ran on each final structure, on the coarser mesh, and included magnetic ones. PBEsol and RPBE repeated the main sites as single points on r²SCAN's structures, at 330 and 330 eV. The structures were scaled by 0.990 for PBEsol and 1.018 for RPBE, which brings the pure host to that functional's own volume. There is no spin–orbit coupling, and no vibration or temperature. Neighbours are listed out to 3.56 Å, or to 1.22 times the nearest one's distance if that is more.", "known_errors": "These segregation energies haven't been checked against measurements. Wider or longer cells, or denser k-meshes, moved the energies of ten substitutional solutes in nonmagnetic elemental metals by 0.005 eV (5%) on average, and at most by 0.02. Larger cells weren't tried in compounds. A search with three times the starts and no symmetry changed one of 13 cases drawn at random, none of them an interstitial, by over 0.01 eV. That was Ni in TiN, by 0.06, which can leave its site in several directions. A metal's expansion is an estimate, corrected by the finer mesh's stress and a guessed stiffness, and can differ by 0.05 Å from its relaxed structure's.", "segregation_energy_on_the_site_nearest_the_fault's_middle_eV": {"r2SCAN": 0.048, "PBEsol": 0.045, "RPBE": 0.04}, "agreement": "The methods agree on the sign. They span 0.008, or 18% of their mean size.", "lowest_site_near_the_fault": {"height_ang": -3.62, "segregation_energy_eV": {"r2SCAN": -0.009, "PBEsol": -0.012, "RPBE": -0.01}}, "sites": [{"height_ang": -1.23, "segregation_energy_eV": {"r2SCAN": 0.048, "PBEsol": 0.045, "RPBE": 0.04}, "r2SCAN": {"without_the_guest": {"neighbours_ang": "2 Au at 2.857, 6 Au at 2.916, 3 Au at 2.924, 1 Au at 3.462", "bader_charge_e": 0.0}, "neighbours_ang": "2 Au at 2.845, 2 Au at 2.888, 4 Au at 2.905, 1 Au at 2.922, 2 Au at 2.933, 1 Au at 3.386, 1 Au at 3.512", "move_off_the_site_ang": 0.04, "bader_charge_e": 1.75, "segregation_on_the_coarser_mesh_eV": 0.024}}, {"height_ang": -3.62, "segregation_energy_eV": {"r2SCAN": -0.009, "PBEsol": -0.012, "RPBE": -0.01}, "r2SCAN": {"without_the_guest": {"neighbours_ang": "9 Au at 2.916, 3 Au at 2.924", "bader_charge_e": 0.0}, "neighbours_ang": "4 Au at 2.893, 5 Au at 2.903, 3 Au at 2.910", "move_off_the_site_ang": 0.02, "bader_charge_e": 1.74, "segregation_on_the_coarser_mesh_eV": -0.025}}, {"height_ang": -6.0, "segregation_energy_eV": {"r2SCAN": 0.002}, "r2SCAN": {"without_the_guest": {"neighbours_ang": "12 Au at 2.916", "bader_charge_e": 0.0}, "neighbours_ang": "6 Au at 2.896, 6 Au at 2.902", "move_off_the_site_ang": 0.0, "bader_charge_e": 1.74, "segregation_on_the_coarser_mesh_eV": -0.001}}, {"height_ang": -8.38, "segregation_energy_eV": {"r2SCAN": 0.002}, "r2SCAN": {"without_the_guest": {"neighbours_ang": "12 Au at 2.916", "bader_charge_e": 0.0}, "neighbours_ang": "6 Au at 2.896, 6 Au at 2.902", "move_off_the_site_ang": 0.0, "bader_charge_e": 1.74, "segregation_on_the_coarser_mesh_eV": -0.002}}, {"height_ang": -10.76, "role": "the reference", "stands_at_eV": 0.0, "r2SCAN": {"without_the_guest": {"neighbours_ang": "12 Au at 2.917", "bader_charge_e": 0.0}, "neighbours_ang": "6 Au at 2.896, 6 Au at 2.902", "move_off_the_site_ang": 0.0, "bader_charge_e": 1.74}}], "change_in_the_fault's_energy_for_each_percent_of_those_sites_mJ_per_m2": {"about": "It's an estimate for dilute guests spread at random, with no segregation. One part sums the energies on the 6 atomic planes of Au nearest the fault, and is uncertain by about 0.7, from the reference alone. The other is from the fault's own stress, as each per cent changes the lattice by +0.032%, taken as alike along all axes.", "r2SCAN": 2.6, "its_parts": {"from_the_sites": 1.8, "from_the_lattice": 0.8}}, "relaxation_volume_at_the_reference_from_the_cell's_pressure_r2SCAN_ang3": 1.7, "clean_fault_r2SCAN": {"energy_mJ_per_m2": 76.1, "expansion_along_the_normal_ang": 0.09, "volume_for_each_site_ang3": 17.62}, "perfect_crystal_r2SCAN": {"space_group": "Fm-3m (225)", "unstrained_cell_to_which_the_indices_refer": {"a_ang": 4.124, "b_ang": 4.124, "c_ang": 4.124, "alpha": 90.0, "beta": 90.0, "gamma": 90.0}, "bulk_modulus_at_fixed_shape_and_sites_GPa": 154}, "structures_r2SCAN": {"about": "The atoms are those nearest the guest, in Å from it, with z along the fault's normal.", "cell_ang": [[8.749, -5.051, 0.0], [0.0, 10.103, 0.0], [0.802, 0.463, 21.524]], "at_a_height_of_-1.23_ang": ["Sc 0.000 0.000 0.000", "Au 0.811 -1.237 2.430", "Au -0.666 1.321 2.430", "Au 1.448 -2.499 -0.028", "Au -1.440 2.503 -0.028", "Au 1.449 2.517 -0.049", "Au 2.905 -0.004 -0.049", "Au -1.446 -2.520 -0.050", "Au -2.905 0.008 -0.050", "Au -1.444 -0.834 -2.400", "Au 1.450 -0.836 -2.409", "Au 0.001 1.673 -2.409", "Au -2.079 -1.200 2.388", "Au 2.226 1.285 2.393", "Au 0.004 -3.369 -2.435", "Au -2.916 1.687 -2.435", "Au 2.920 1.686 -2.443", "Au -0.654 -3.748 2.423", "Au -3.573 1.308 2.423", "Au 3.727 -1.225 2.423", "Au 0.803 3.840 2.423", "Au -0.653 -0.377 4.813", "Au 2.268 -3.760 2.418", "Au -2.122 3.845 2.418", "Au 0.001 -5.050 -0.037", "Au -4.373 2.526 -0.037", "Au -4.376 -2.527 -0.045", "Au 2.922 -3.365 -2.429", "Au -1.453 4.213 -2.429", "Au -4.381 -0.847 -2.437"], "at_the_reference": ["Sc 0.000 0.000 0.000", "Au 1.447 -2.507 0.000", "Au -1.447 2.507 0.000", "Au 1.448 2.508 -0.001", "Au 2.896 0.000 -0.001", "Au -1.448 -2.508 0.001", "Au -2.896 0.000 0.001", "Au 1.451 0.838 2.369", "Au -1.451 -0.838 -2.369", "Au 0.000 -1.677 2.369", "Au 1.452 -0.838 -2.369", "Au -1.452 0.838 2.369", "Au 0.000 1.677 -2.369", "Au 2.919 1.685 -2.391", "Au -2.919 -1.685 2.391", "Au -0.001 -3.371 -2.390", "Au 2.920 -1.685 2.390", "Au -2.920 1.685 -2.390", "Au 0.001 3.371 2.390", "Au -4.375 -2.526 0.000", "Au 0.000 -5.051 0.000", "Au -4.375 2.526 0.000", "Au 1.456 -0.841 4.765", "Au 0.000 -1.682 -4.765", "Au 0.000 1.682 4.765", "Au -1.456 0.841 -4.765", "Au 1.455 0.840 -4.766", "Au -1.455 -0.840 4.766", "Au 2.920 3.368 2.383", "Au -4.377 -0.845 -2.383"]}, "run_times": ["r²SCAN relaxation of the perfect crystal, in the DFT code (1 atoms): 12 s on 8 vCPUs (AMD EPYC).", "r²SCAN single points of the perfect crystal, in the DFT code (9 atoms): 137 s on 8 vCPUs (AMD EPYC).", "r²SCAN relaxations and single points along a slip, in the DFT code, 2 runs (9 atoms): 99 to 1,285 s each on 16 vCPUs (AMD EPYC).", "a search of a guest's sites and forms on the learned potential PET-MAD (108 atoms): 38 s on 16 vCPUs (Intel Xeon).", "r²SCAN runs of the wide cell without a guest, in the DFT code, 2 runs (108 atoms): 143 to 742 s each on 16 vCPUs (AMD EPYC, AMD EPYC 9755).", "r²SCAN relaxation and single point of a guest at one site, in the DFT code, 5 runs (108 atoms): 2,431 to 4,178 s each on 16 vCPUs (AMD EPYC 9755, Intel Xeon).", "PBEsol search for the perfect crystal's volume, in the DFT code (1 atoms): 5 s on 8 vCPUs (AMD EPYC).", "PBEsol single points on r²SCAN's structures, in the DFT code, 3 runs (108 atoms): 494 to 1,680 s each on 16 vCPUs (Intel Xeon, Intel Xeon 6975P-C).", "RPBE search for the perfect crystal's volume, in the DFT code (1 atoms): 5 s on 8 vCPUs (AMD EPYC).", "RPBE single points on r²SCAN's structures, in the DFT code, 3 runs (108 atoms): 530 to 1,173 s each on 16 vCPUs (AMD EPYC 9755, Intel Xeon 6975P-C)."]}